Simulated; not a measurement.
{"property": "structure and energy of a dislocation's core", "host": "AlAs", "host_structure": "zinc-blende", "dislocation": "30° Shockley partial", "burgers_vector": "1/6⟨112⟩, 2.32 Å long", "line": "⟨110⟩", "glide_plane": "{111}", "form": "As core: another bonding, which relaxed from the start 'shuffle set, without the glide set's core column'; Al core: shuffle set, without the glide set's core column", "series": "The 30° Shockley partial by host and by form, and the dislocations of AlAs.", "cell": "A periodic cell of 284 atoms, 8.0 Å long along the line, has two straight dislocations of opposite sign, joined by a ribbon of intrinsic stacking fault. Each lies 18 Å from the nearest other, and the cell was strained to cancel its mean stress, except along the line. The two cores are chemically unlike, and can carry opposite charges, which shifts each one's electrostatic potential.", "method": "Plane-wave PAW DFT, at 0 K, with no vibrations or spin–orbit coupling. Every run has a cutoff of 330 eV (the middle of its fade, and below the program's default for many elements), with the DFT code's larger frozen core for As, and Gaussian smearing of 0.01 eV. r²SCAN relaxed the structures, at its own lattice. The values in HSE06 and a dielectric-dependent r²SCAN hybrid (12.1% exact exchange, which is 1/ε∞ in r²SCAN) are single points on those. Each supercell's energy follows the DFT code's search for lower electronic states, magnetic ones included. Forces are under 0.005 eV/Å on a 1×1×2 k-mesh that is shifted by a quarter step. The final energies and bands are on Γ-centred meshes, of 1×1×6 in r²SCAN, and 1×1×4 in HSE06 and the dielectric-dependent r²SCAN hybrid.", "search": "Classical potentials, fitted to other crystals of this sort or to this one, relaxed 693 starts from elasticity, some after heating. DFT relaxed 3 of their low or well-known forms. The learned potential PET-MAD then relaxed 320 random leaps from the lowest, and DFT relaxed 3 of its other forms. Only neutral, stoichiometric cells of this period were tried.", "definition": "Energies are for each Å of one dislocation, as the mean of the two. The excess is over the same atoms in the perfect crystal, and depends on this cell. The core's energy is that less the array's anisotropic elastic energy and the fault's, such that a lone dipole of width d along x has 2 E_core + 2 K ln(d/b) + γd. So it depends on the choice of b as the core's radius. The excess volume is the cell's over the crystal's for the same atoms, at the crystal's length along the line. Forms are compared by the core's energy, with r²SCAN's elastic and fault energies in every method.", "known_errors": "This kind of calculation missed its check against measurements. Only 4 of 11 HSE06 level depths were within a factor of 1.5 (median error 61%), and those of partials in CdTe, ZnSe and GaN, which charge each other in these cells, were 680–850% too deep. r²SCAN matched 9 of 11 imaged forms, no better than guessing, missing AlN's edge and GaN's mixed core. Two spacings in CdTe were 1% and 11% too wide. Energies and bond lengths are unchecked. For the lowest forms of 12 partials and Lomer dislocations, a cell with 1.8 times the atoms changed the core's energy by 0.005 eV/Å (2%) on average, and the array's HSE06 gap by 0.05 eV (5%). Split and metallic cores can change several times as much. In 19 random cases, twice as many leaps from another seed found a lower form twice, by up to 0.015 eV/Å (4%), and once missed the first search's, by 0.07 eV/Å (12%). In 58 tests of r²SCAN, PBEsol and RPBE on small cells, these settings gave forces within 0.5% of those at 600 eV with the default cores.", "excess_energy_eV_per_ang": {"r²SCAN": 0.834, "HSE06": 0.823, "dielectric-dependent r²SCAN hybrid": 0.861}, "in_r²SCAN": {"core_energy_eV_per_ang": 0.598, "elastic_energy_eV_per_ang": 0.215, "prefactor_K_eV_per_ang": 0.124, "fault_energy_mJ_per_m2": 27, "excess_volume_ang3_per_ang": 0.8, "crystal": {"lattice_ang": {"a": 5.68}, "stiffness_GPa": {"C11": 116, "C12": 55, "C44": 58}}}, "forms": {"energy_over_r²SCAN's_lowest_form_eV_per_ang": {"glide set, with its core atoms paired along the line": {"r²SCAN": 0.0, "HSE06": 0.0, "dielectric-dependent r²SCAN hybrid": 0.0}, "As core: another bonding, which relaxed from the start 'shuffle set, without the glide set's core column'; Al core: shuffle set, without the glide set's core column": {"r²SCAN": 0.414, "HSE06": 0.417, "dielectric-dependent r²SCAN hybrid": 0.428}}, "agreement": "No method puts another form more than 0.005 eV/Å below r²SCAN's lowest.", "caution": "Some of these results are doubtful; see the notes after them.", "starts_that_gave_no_form_of_their_own": {"glide set, unreconstructed": "It became like the form: glide set, with its core atoms paired along the line."}, "notes_on_the_results": {"caution": ["The forms' two cores ended from 19 to 24 Å apart along x. The elastic term makes up for that only roughly: one 60° core of Si differed by 0.06 eV/Å (18%) between 17 and 21 Å."]}}, "Kohn_Sham_levels": {"about": "In eV above the perfect crystal's valence edge, as the potential at the atoms farthest from the cores places it, and at the mesh's k-points. Each lowest_empty_level includes any fall that r²SCAN finds on a mesh with 3×3 points across the line, which catches valleys away from Γ. They include the shifts from the array's strain and its fault. Where has_gap is false, bands overlap or are partly filled. bands has up to four filled and four empty ones that reach into the gap (in a magnetic cell each is one spin's), each as its lowest and highest level, its filling, and at its end nearest mid-gap its shares within 2.3 bonds of the As core and the Al core (where an even spread gives 0.12).", "r²SCAN": {"crystal's_gap": 1.81, "highest_filled_level": 0.48, "lowest_empty_level": 1.11, "has_gap": true}, "HSE06": {"crystal's_gap": 2.09, "highest_filled_level": 0.47, "lowest_empty_level": 1.5, "has_gap": true, "bands": [[0.0, 0.09, 1.0, 0.18, 0.04], [0.01, 0.29, 1.0, 0.91, 0.0], [0.33, 0.42, 1.0, 0.74, 0.02], [0.42, 0.47, 1.0, 0.78, 0.01], [1.5, 1.77, 0.0, 0.82, 0.01], [1.62, 1.77, 0.0, 0.74, 0.01], [1.65, 1.94, 0.0, 0.01, 0.81], [1.81, 1.96, 0.0, 0.01, 0.75]]}, "dielectric-dependent r²SCAN hybrid": {"crystal's_gap": 2.35, "highest_filled_level": 0.5, "lowest_empty_level": 1.67, "has_gap": true}}, "structure_in_r²SCAN": {"about": "z is along the line, and y normal to {111}. The atoms nearest to a core are given as element, x, y and z in Å from its middle, and Löwdin charge in e (less the cell's mean). Atoms count as bonded within 1.2 times the crystal's bond, and like ones that share no unlike neighbour within 1.22 times their covalent radii's sum and 1.4 bonds (1.5 if both lack a neighbour). A core is named after the element of most of its oddly bonded atoms.", "cell_ang": [[21.16, -19.52, 1.1], [20.41, 19.52, -1.2], [0.0, 0.0, 8.03]], "As core": {"period_ang": 4.02, "in_8.03_ang_of_line": {"rings_of_3_4_5_or_7_atoms": {"5": 4}, "atoms_without_their_four_usual_neighbours": {"As bonded to 3 Al": 2, "As bonded to 3 Al and 1 As": 4}}, "shortest_and_longest_bonds_ang": {"Al–As": [2.38, 2.69], "As–As": [2.61, 2.61]}, "least_and_greatest_bond_angle_deg": [93, 142], "least_and_greatest_Voronoi_volume_percent_over_the_crystal's": [-4.7, 16.9], "atoms": ["As -0.88 -0.57 2.18 -0.48", "As -0.88 -0.57 6.20 -0.48", "Al -2.17 -0.05 0.14 0.32", "Al -2.17 -0.05 4.16 0.32", "As 1.39 2.06 1.34 -0.13", "As 1.39 2.06 5.36 -0.13", "As 2.76 -0.15 1.16 -0.15", "As 2.76 -0.15 5.17 -0.15", "Al 0.08 2.83 7.43 0.36", "Al 0.08 2.83 3.41 0.36", "Al -0.95 -2.94 2.40 0.34", "Al -0.95 -2.94 6.41 0.34", "As -2.29 2.41 7.83 -0.36", "As -2.29 2.41 3.82 -0.36", "Al 2.48 -2.80 0.78 0.37", "Al 2.48 -2.80 4.79 0.37", "As 0.25 -3.79 4.45 -0.35", "As 0.25 -3.79 0.44 -0.35", "Al 4.16 0.38 7.18 0.32", "Al 4.16 0.38 3.16 0.32", "As -4.55 -0.72 4.14 -0.36", "As -4.55 -0.72 0.13 -0.36"]}, "Al core": {"period_ang": 4.02, "in_8.03_ang_of_line": {"rings_of_3_4_5_or_7_atoms": {}, "atoms_without_their_four_usual_neighbours": {"Al bonded to 3 As": 6}}, "shortest_and_longest_bonds_ang": {"Al–As": [2.41, 2.55]}, "least_and_greatest_bond_angle_deg": [96, 121], "least_and_greatest_Voronoi_volume_percent_over_the_crystal's": [-3.6, 15.8], "electron's_potential_energy_around_it_over_the_far_atoms'_eV": -0.09, "atoms": ["Al 1.32 0.58 0.07 0.29", "Al 1.32 0.58 4.08 0.29", "Al -2.03 0.44 4.79 0.21", "Al -2.03 0.44 0.77 0.21", "Al -0.51 -2.20 4.54 0.24", "Al -0.51 -2.20 0.52 0.24", "As 2.59 -0.10 6.09 -0.33", "As 2.59 -0.10 2.08 -0.33", "As 0.54 -3.18 6.53 -0.33", "As 0.54 -3.18 2.51 -0.33", "As 1.37 3.05 7.65 -0.34", "As 1.37 3.05 3.64 -0.34", "As -3.38 -0.17 6.79 -0.34", "As -3.38 -0.17 2.78 -0.34", "As -2.02 2.95 5.22 -0.34", "As -2.02 2.95 1.21 -0.34", "Al 2.87 -2.52 2.27 0.35", "Al 2.87 -2.52 6.28 0.35", "Al 0.22 3.92 5.58 0.35", "Al 0.22 3.92 1.56 0.35", "As -2.69 -3.37 0.66 -0.34", "As -2.69 -3.37 4.68 -0.34", "Al -3.81 -2.59 6.71 0.35", "Al -3.81 -2.59 2.69 0.35"]}}, "run_times": ["r²SCAN relaxations of a clean dipole's atoms and cell, in the DFT code, 5 runs (284 to 288 atoms): 381 to 746 s each on 16 vCPUs (AMD EPYC).", "r²SCAN band edges of a clean dipole, in the DFT code, 2 runs (284 atoms): 36 to 50 s each on 16 vCPUs (AMD EPYC).", "r²SCAN band edges of a clean dipole, in the DFT code (284 atoms): 21 s on one H200.", "r²SCAN single point of a clean dipole, with a search for lower electronic states, in the DFT code (284 atoms): 259 s on 16 vCPUs (AMD EPYC).", "HSE06 single point of a clean dipole, with a search for lower electronic states, in the DFT code (284 atoms): 26 s on one H100.", "dielectric-dependent r²SCAN hybrid single point of a clean dipole, with a search for lower electronic states, in the DFT code (284 atoms): 38 s on one H200.", "r²SCAN relaxations of the stacking fault alone, in the DFT code (12 atoms): 40 s on 8 vCPUs (AMD EPYC).", "a search for other forms of the cores, with the learned potential PET-MAD, 2 runs (284 to 288 atoms): 432 to 491 s each on 16 vCPUs (AMD EPYC).", "r²SCAN single point of the perfect supercell, with a search for lower electronic states, in the DFT code (288 atoms): 151 s on 16 vCPUs (AMD EPYC).", "HSE06 single point of the perfect supercell, with a search for lower electronic states, in the DFT code (288 atoms): 22 s on one H200.", "dielectric-dependent r²SCAN hybrid single point of the perfect supercell, with a search for lower electronic states, in the DFT code (288 atoms): 31 s on one H200."]}